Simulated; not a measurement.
{"series": "Adsorption of the dimethylaminosilanes on fluorinated monoclinic ZrO₂(-111), with 18.0 F per nm²", "what_changes": "the number of amino groups", "about": "These values are gathered from the members' own records, and the series may have further members that aren't given here. A pair of members is compared in the methods that have both. The methods disagree on it if two put it in opposite orders, each by more than any stated margin, and it's otherwise too close to tell if one is within that margin. Signs are counted likewise. A percentage is null where the mean size is within the margin. Agreement between methods doesn't show that they're right.", "quantities": [{"quantity": "adsorption energy, in eV", "methods_and_checks": ["Plane-wave PAW DFT, with one adsorbate in a periodic slab's cell. A learned potential proposed the poses, r²SCAN+rVV10 relaxed the best, and the other functionals took its lowest structure, which they relaxed again on metals and left as it was elsewhere, so another form may be lower in them. Each value is for the lowest structure found in which the adsorbate stays whole, counted from the clean slab and the free adsorbate, and is negative for binding. A member that reacted in every start, or in effect in its lowest structure, is missing. Reactions weren't searched for and no barrier was calculated, so a member with no remark on a lower product may be only metastable too. Members can also differ in their cell, as each one's coverage shows, and unlike surfaces in their slab's thickness and in how fully they're ended."], "members": [{"member": "SiH4", "note": "0.8 per nm²; H partly bonded to the surface's Zr at 2.45 Å; counted from a metastable form of the clean slab; its class is unchecked against measurements", "r²SCAN+rVV10": -0.31, "rev-vdW-DF2": -0.23, "RPBE-D3": -0.18, "HSE06-D3": -0.38, "ωB97M-V": -0.34}, {"member": "SiH3(NMe2)", "note": "0.8 per nm²; N bonded to the surface's Zr at 2.49 Å, with 1 Zr–O and 1 Zr–F bonds of the slab opened; counted from a metastable form of the clean slab; its class is unchecked against measurements", "r²SCAN+rVV10": -0.8, "rev-vdW-DF2": -0.6, "RPBE-D3": -0.53, "HSE06-D3": -0.78, "ωB97M-V": -0.91}, {"member": "SiH(NMe2)3", "note": "0.8 per nm²; N bonded to the surface's Zr at 2.37 Å, with 2 Zr–O and 4 Zr–F bonds of the slab opened; counted from a metastable form of the clean slab; its class is unchecked against measurements", "r²SCAN+rVV10": -1.47, "rev-vdW-DF2": -1.54, "RPBE-D3": -1.91, "HSE06-D3": -1.72, "ωB97M-V": -1.55}], "agreement": {"margin": 0.05, "all methods": {"on_each_member's_sign": {"agree": 3, "disagree": 0}, "on_each_pair's_order": {"agree": 3, "disagree": 0}}, "rev-vdW-DF2 against r²SCAN+rVV10": {"on_each_member's_sign": {"agree": 3, "disagree": 0}, "on_each_pair's_order": {"agree": 3, "disagree": 0}, "mean_difference": 0.07, "mean_absolute_difference_as_percent_of_the_mean_size": 13.6, "mean_absolute_difference_in_changes_between_members_as_percent_of_their_mean_size": 23.3}, "RPBE-D3 against r²SCAN+rVV10": {"on_each_member's_sign": {"agree": 3, "disagree": 0}, "on_each_pair's_order": {"agree": 3, "disagree": 0}, "mean_difference": -0.0133, "mean_absolute_difference_as_percent_of_the_mean_size": 32.6, "mean_absolute_difference_in_changes_between_members_as_percent_of_their_mean_size": 61.2}, "HSE06-D3 against r²SCAN+rVV10": {"on_each_member's_sign": {"agree": 3, "disagree": 0}, "on_each_pair's_order": {"agree": 3, "disagree": 0}, "mean_difference": -0.1, "mean_absolute_difference_as_percent_of_the_mean_size": 13.2, "mean_absolute_difference_in_changes_between_members_as_percent_of_their_mean_size": 23.3}, "ωB97M-V against r²SCAN+rVV10": {"on_each_member's_sign": {"agree": 3, "disagree": 0}, "on_each_pair's_order": {"agree": 3, "disagree": 0}, "mean_difference": -0.0733, "mean_absolute_difference_as_percent_of_the_mean_size": 8.5, "mean_absolute_difference_in_changes_between_members_as_percent_of_their_mean_size": 6.9}}}]}